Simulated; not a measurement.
{"property": "binding of a point defect to a dislocation", "host": "W", "host_structure": "bcc", "dislocation": "1/2⟨111⟩ 71° mixed dislocation", "burgers_vector": "1/2⟨111⟩, 2.73 Å long", "line": "⟨111⟩", "glide_plane": "{110}", "defect": "interstitial N", "series": ["Interstitials at the 1/2⟨111⟩ 71° mixed dislocation in W, by defect", "Interstitial N at the dislocations of W, by dislocation", "Interstitial N at the 1/2⟨111⟩ 71° mixed dislocation in bcc elements, by host"], "definition": "The defect's energy in the perfect crystal less that at its best place found at the core, each over the same cell without it, so that a positive value means attraction. The defect is defined by the atoms added and removed, and may take any shape.", "cell": "A periodic cell of 609 atoms, 8.2 Å long along the line, has two straight dislocations of opposite sign. Each lies 22 Å from the nearest other, and the cell was strained to cancel its mean normal stresses across the line, which leaves shear stresses of up to 0.9 GPa. One dislocation takes the defect.", "method": "Plane-wave PAW DFT in our DFT code, at 0 K, with no vibrations or spin–orbit coupling. Every run has a cutoff of 330 eV (the middle of its fade, and below the program's default for many elements), with our DFT code's larger frozen core for W, and Gaussian smearing of 0.25 eV. PBEsol relaxed the structures, at its own lattice. The values in r²SCAN and RPBE are single points on those, scaled to each one's own volume. Each supercell's energy follows our DFT code's search for lower electronic states, magnetic ones included. The reference is a perfect supercell of 216 atoms with the same length along the line. Forces are under 0.02 eV/Å, with the atoms over 11 Å across the line from the defect held, on a 1×1×2 k-mesh that is shifted by a quarter step. Half-shifted meshes of 2×2×8 and 3×3×8 in the two cells, run from the same moments with no new search, change PBEsol's binding by -0.07 eV, which is added to each method's value. They also decide between places within 0.08 eV.", "search": "At the core the learned potential PET-MAD made 88 relaxations, from unlike hollows and other places and from random leaps. DFT relaxed 4 structures: the lowest of those. The perfect crystal was searched likewise, with 1 in DFT.", "known_errors": "This kind of calculation narrowly missed its check against measurements. r²SCAN gave 9 of 13 bindings within a factor of 1.5 (median error 18%), while H in Al, N in Fe, O in Ta and Ag in Al were 36 to 70% too weak. Differences between like cases had 13 of 16 signs right, but a median error of 53%, where 50% was allowed. That covers only the hosts Al, Fe, Ni, Cu, Ag, Ta and W. In a test with embedded-atom potentials, this cell bound a vacancy 9% more strongly in W and 9% more strongly in Fe than a cell over twice as wide. In 5 DFT repeats, a line at least half as long again changed the binding by 0.015 eV (3%) on average. In 11 random cases, a search twice as wide and from another seed changed none by over 0.03 eV (3%). On nine bindings in Al, Cu, Mo and W, eight of them in smaller cells, r²SCAN in VASP differed by 0.012 eV (2%) on average, and by at most 0.035 eV (9%). On 27 in Al, Nb and Ta it differed by 0.029 eV (4%) on average, and most for Fe, whose moments differed too: by 0.12 eV (14%) in Ta, and by 0.23 eV in Nb, where our DFT code found no binding. In 58 tests of r²SCAN, PBEsol and RPBE on small cells, these settings gave forces within 0.5% of those at 600 eV with the default cores.", "binding_energy_eV": {"PBEsol": 2.1, "r²SCAN": 2.16, "RPBE": 2.02}, "agreement": "All find attraction. They span 0.14 eV, or 7% of their mean size.", "by_place": {"about": "PBEsol's binding at each unlike place that it relaxed, on the relaxations' mesh, plus the finer meshes' change of the best place's binding. So the other rows can be 0.1 eV off.", "columns": ["x from the core's middle (Å)", "y", "the clean site's volume (% over the crystal's)", "nearest atoms", "binding (eV)"], "rows": [[-0.2, 2.5, 10.2, "5 W at 2.04–2.19 Å", 2.1], [-0.2, 1.7, 7.0, "5 W at 2.05–2.27 Å", 2.06], [-1.0, 3.0, 10.2, "5 W at 1.99–2.14 Å", 2.02], [-2.6, 1.0, 4.0, "6 W at 2.07–2.22 Å", 1.87]]}, "structures_in_PBEsol": {"about": "Of the main states. Atoms are given in Å from the guest, with z along the line, and at the core y normal to {110}. The crystal's nearest neighbours are 2.73 Å apart. An interstitial's clean site is the six nearest atoms of the clean cell. A Löwdin charge depends on its basis, and suits only a comparison of the two places.", "clean_core": {"atoms_unlike_the_crystal's_by_common_neighbour_analysis_in_2.73_ang_of_line": {"other": 4}}, "at_the_core": {"ang_from_the_core's_middle": 2.5, "side": "away from the extra half-plane (stretched)", "clean_site's_Voronoi_volume_percent_over_the_crystal's": 10.2, "nearest_atoms": "5 W at 2.04–2.19 Å", "host_atoms_that_moved_over_0.3_bonds": 0, "Lowdin_charge_e": -0.64, "moment_added_to_the_cell_muB": 0.0, "atoms": ["N 0.00 0.00 0.00", "W 1.94 -0.59 0.26", "W 0.41 1.64 1.15", "W -1.58 -0.73 -1.09", "W -1.29 -0.58 1.66", "W 0.26 1.42 -1.65", "W -2.60 1.61 -0.03", "W -0.91 -3.04 0.55", "W 2.04 -0.62 -2.50", "W 1.44 -2.98 -1.30", "W 1.42 -2.97 1.43", "W 3.14 1.63 -0.69", "W 1.98 -0.60 3.02", "W -0.89 -3.02 -2.19", "W -1.07 3.71 -0.83", "W -2.52 1.60 2.69", "W -1.36 -0.61 -3.76", "W 3.13 1.62 2.05", "W -2.54 1.60 -2.77", "W 0.31 1.47 3.80"]}, "in_the_perfect_crystal": {"nearest_atoms": "6 W at 1.92–2.19 Å", "host_atoms_that_moved_over_0.3_bonds": 0, "Lowdin_charge_e": -0.62, "moment_added_to_the_cell_muB": 0.0, "atoms": ["N 0.00 0.00 0.00", "W -0.79 1.36 -1.11", "W 0.78 -1.36 1.11", "W 0.63 -1.10 -1.76", "W -0.64 1.10 1.76", "W 1.90 1.09 0.00", "W -1.90 -1.09 0.00", "W 1.94 1.10 2.74", "W 1.93 1.13 -2.74", "W -1.94 -1.10 -2.74", "W -1.93 -1.13 2.74", "W -0.64 -3.37 -0.88", "W 3.24 -1.14 -0.88", "W 0.63 3.37 0.88", "W -3.24 1.14 0.88", "W 0.65 3.40 -1.86", "W -0.65 -3.40 1.86", "W -0.65 1.13 -3.71", "W 1.97 -3.40 0.02", "W 3.27 -1.14 1.86", "W 0.65 -1.13 3.71", "W -1.97 3.40 -0.02", "W -3.27 1.14 -1.86"]}}, "run_times": ["PBEsol relaxation of the host alone in the dipole's cell, with a search for lower electronic states, in our DFT code (609 atoms): 134 s on one H200.", "a search of a defect's sites and shapes, with the learned potential PET-MAD, 2 runs (216 to 609 atoms): 263 to 322 s each on 16 vCPUs (AMD EPYC).", "PBEsol relaxation of the defect in the dipole's cell, with a search for lower electronic states, in our DFT code, 4 runs (610 atoms): 125 to 134 s each on one H100.", "PBEsol single point of the host alone in the dipole's cell, on a finer mesh, in our DFT code (609 atoms): 82 s on one H100.", "PBEsol single point of the defect in the dipole's cell, on a finer mesh, in our DFT code, 3 runs (610 atoms): 90 to 96 s each on one H100.", "r²SCAN single point of the defect in the dipole's cell, with a search for lower electronic states, in our DFT code (610 atoms): 193 s on one H100.", "r²SCAN single point of the host alone in the dipole's cell, with a search for lower electronic states, in our DFT code (609 atoms): 190 s on one H200.", "RPBE single point of the defect in the dipole's cell, with a search for lower electronic states, in our DFT code (610 atoms): 105 s on one H100.", "RPBE single point of the host alone in the dipole's cell, with a search for lower electronic states, in our DFT code (609 atoms): 99 s on one H100.", "PBEsol relaxation of the host alone in the perfect supercell, with a search for lower electronic states, in our DFT code (216 atoms): 1,036 s on 8 vCPUs (AMD EPYC).", "PBEsol relaxation of the defect in the perfect supercell, with a search for lower electronic states, in our DFT code (217 atoms): 1,351 s on 8 vCPUs (AMD EPYC).", "PBEsol single point of the host alone in the perfect supercell, on a finer mesh, in our DFT code (216 atoms): 25 s on one H200.", "PBEsol single point of the defect in the perfect supercell, on a finer mesh, in our DFT code (217 atoms): 26 s on one H200.", "r²SCAN single point of the defect in the perfect supercell, with a search for lower electronic states, in our DFT code (217 atoms): 2,166 s on 8 vCPUs (AMD EPYC).", "r²SCAN single point of the host alone in the perfect supercell, with a search for lower electronic states, in our DFT code (216 atoms): 1,299 s on 8 vCPUs (AMD EPYC).", "RPBE single point of the defect in the perfect supercell, with a search for lower electronic states, in our DFT code (217 atoms): 1,318 s on 8 vCPUs (AMD EPYC).", "RPBE single point of the host alone in the perfect supercell, with a search for lower electronic states, in our DFT code (216 atoms): 767 s on 8 vCPUs (AMD EPYC)."]}